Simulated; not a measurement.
{"series": "Adsorption of AlCl3 on hydroxylated HfO₂, beyond DFT", "what_changes": "its form and face", "about": "These values are gathered from the members' own records, and the series may have further members that aren't given here. A pair of members is compared in the methods that have both. The methods disagree on it if two put it in opposite orders, each by more than any stated margin, and it's otherwise too close to tell if one is within that margin. Signs are counted likewise. A percentage is null where the mean size is within the margin. Agreement between methods doesn't show that they're right.", "quantities": [{"quantity": "adsorption energy, in eV", "methods_and_checks": ["Plane-wave PAW DFT, with one adsorbate in a periodic slab's cell. A learned potential proposed the poses, r²SCAN+rVV10 relaxed the best, and the other functionals took its lowest structure, which they relaxed again on metals and left as it was elsewhere, so another form may be lower in them. Each value is for the lowest structure found in which the adsorbate stays whole, counted from the clean slab and the free adsorbate, and is negative for binding. A member that reacted in every start, or in effect in its lowest structure, is missing. Reactions weren't searched for and no barrier was calculated, so a member with no remark on a lower product may be only metastable too. Members can also differ in their cell, as each one's coverage shows, and unlike surfaces in their slab's thickness and in how fully they're ended. The methods beyond DFT are single points on r²SCAN+rVV10's structures. The RPA takes the whole slab and PBEsol's orbitals, and rSE adds renormalised single excitations. A CCSD(T)-corrected value is RPA+rSE's on the slab, or failing that r²SCAN+rVV10's, plus CCSD(T)'s difference from it on a capped cluster."], "members": [{"member": "hydroxylated monoclinic HfO₂(-111), with 2.3 terminal OH and 2.3 bridging OH per nm²", "note": "0.8 per nm²; Cl bonded to the surface's Hf at 2.62 Å; counted from the monomer, though its vapour can be largely dimers; in r²SCAN+rVV10 its class is unchecked against measurements; in RPA+rSE its class is unchecked against measurements", "RPA+rSE": -3.18, "RPA": -3.14, "r²SCAN+rVV10": -3.42, "rev-vdW-DF2": -2.95, "RPBE-D3": -2.66, "HSE06-D3": -3.66, "ωB97M-V": -3.44}, {"member": "hydroxylated monoclinic HfO₂(001), with 7.6 bridging OH per nm²", "note": "0.9 per nm²; Al bonded to the surface's O at 1.76 Å, hydrogen-bonded; counted from the monomer, though its vapour can be largely dimers; the search also met a lower product of a reaction, at -3.35 eV in r²SCAN+rVV10; in r²SCAN+rVV10 its class is unchecked against measurements; in RPA+rSE its class is unchecked against measurements", "RPA+rSE": -2.69, "RPA": -2.55, "r²SCAN+rVV10": -2.82, "rev-vdW-DF2": -2.44, "RPBE-D3": -2.29, "HSE06-D3": -3.0, "ωB97M-V": -2.87}, {"member": "amorphous HfO₂ with 6.7 OH per nm²", "note": "0.8 per nm²; Al bonded to the surface's O at 1.75 Å, hydrogen-bonded, with 1 O–H bond of the slab opened, reaching below the outermost atoms; counted from the monomer, though its vapour can be largely dimers; in r²SCAN+rVV10 its class is unchecked against measurements; in RPA+rSE its class is unchecked against measurements", "RPA+rSE": -2.81, "RPA": -2.68, "r²SCAN+rVV10": -2.95, "rev-vdW-DF2": -2.64, "RPBE-D3": -2.47, "HSE06-D3": -3.13, "ωB97M-V": -2.9}], "agreement": {"margin": 0.05, "all methods": {"on_each_member's_sign": {"agree": 3, "disagree": 0}, "on_each_pair's_order": {"agree": 2, "disagree": 0, "too_close_to_tell": 1}}, "RPA against RPA+rSE": {"on_each_member's_sign": {"agree": 3, "disagree": 0}, "on_each_pair's_order": {"agree": 3, "disagree": 0}, "mean_difference": 0.103, "mean_absolute_difference_as_percent_of_the_mean_size": 3.6, "mean_absolute_difference_in_changes_between_members_as_percent_of_their_mean_size": 20.4}, "r²SCAN+rVV10 against RPA+rSE": {"on_each_member's_sign": {"agree": 3, "disagree": 0}, "on_each_pair's_order": {"agree": 3, "disagree": 0}, "mean_difference": -0.17, "mean_absolute_difference_as_percent_of_the_mean_size": 5.9, "mean_absolute_difference_in_changes_between_members_as_percent_of_their_mean_size": 22.4}, "rev-vdW-DF2 against RPA+rSE": {"on_each_member's_sign": {"agree": 3, "disagree": 0}, "on_each_pair's_order": {"agree": 3, "disagree": 0}, "mean_difference": 0.217, "mean_absolute_difference_as_percent_of_the_mean_size": 7.5, "mean_absolute_difference_in_changes_between_members_as_percent_of_their_mean_size": 16.3}, "RPBE-D3 against RPA+rSE": {"on_each_member's_sign": {"agree": 3, "disagree": 0}, "on_each_pair's_order": {"agree": 3, "disagree": 0}, "mean_difference": 0.42, "mean_absolute_difference_as_percent_of_the_mean_size": 14.5, "mean_absolute_difference_in_changes_between_members_as_percent_of_their_mean_size": 36.7}, "HSE06-D3 against RPA+rSE": {"on_each_member's_sign": {"agree": 3, "disagree": 0}, "on_each_pair's_order": {"agree": 3, "disagree": 0}, "mean_difference": -0.37, "mean_absolute_difference_as_percent_of_the_mean_size": 12.8, "mean_absolute_difference_in_changes_between_members_as_percent_of_their_mean_size": 34.7}, "ωB97M-V against RPA+rSE": {"on_each_member's_sign": {"agree": 3, "disagree": 0}, "on_each_pair's_order": {"agree": 2, "disagree": 0, "too_close_to_tell": 1}, "mean_difference": -0.177, "mean_absolute_difference_as_percent_of_the_mean_size": 6.1, "mean_absolute_difference_in_changes_between_members_as_percent_of_their_mean_size": 34.7}}}]}